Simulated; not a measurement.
{"formula": "FrCuInF6", "space_group": "Imma", "property": "refractive index and optical absorption", "method": {"name": "r²SCAN by independent particles, moved to HSE06's gap, without excitons, local fields, phonons or spin–orbit coupling", "program": "dft", "known_error": "We have no test on magnets, and in our tests on 54 other crystals with direct gaps over 1.2 eV, it missed the refractive index measured below the gap by 3% on average."}, "notes": ["The onsets share the error of HSE06's gap. In our tests on 44 magnetic insulators of 3d metals, HSE06 missed the measured gap, mostly an edge of absorption, by 0.7 eV on average, and was usually too wide.", "Coordinates of k are in the reciprocal axes of the conventional cell.", "The remaining notes are on the crystal's structure and ground state.", "Nearly all the compounds of Fr from which the hull is built are copies of like elements' compounds, so a missing competing phase is likelier than usual.", "r²SCAN can choose the wrong magnetic order, or give one to a crystal that really has none."], "caution": "Some of these results are doubtful; see the notes after them.", "structure": {"cell": {"a": 7.237, "b": 7.848, "c": 10.929}, "sites": [["Fr", "4e", 0, 0.25, 0.6004], ["Cu", "4c", 0.25, 0.25, 0.25], ["In", "4a", 0, 0, 0], ["F", "4e", 0, 0.25, 0.2962], ["F", "4e", 0, 0.25, 0.9252], ["F", "16j", 0.2092, 0.0606, 0.1198]], "relaxed_in": "r²SCAN", "starting_structure": "a guess, made by putting other elements into another crystal's structure, with its cell estimated from like compounds, by learned potentials and a fit to DFT's volumes"}, "values": {"refractive_index_at_long_wavelengths": 1.48, "electronic_permittivity": 2.2, "refractive_index_at_589_nm": 1.49, "refractive_index_at_589_nm_by_polarisation": {"along a": 1.52, "along b": 1.47, "along c": 1.48}, "birefringence_at_long_wavelengths": 0.048, "birefringence_at_589_nm": 0.052, "abbe_number": 74, "onset_of_direct_absorption_at_1_per_μm_eV": 4.61, "onset_above_band_gap_eV": 0.16, "onset_of_direct_absorption_at_10_per_μm_eV": 6.13, "direct_absorption_at_589_nm_per_μm": 0, "efficiency_of_an_ideal_solar_cell_0.5_μm_thick_by_direct_absorption_percent": 0.0}, "ground_state": {"method": "r²SCAN", "program": "dft", "energy_above_hull_meV_per_atom": 0, "magnetic_order": "antiferromagnetic"}, "notes_on_the_results": {"notes": ["Every transition is moved up by 3.34 eV, which makes the least direct gap 4.52 eV, as in HSE06. The band gap in HSE06 is 4.45 eV, and without phonons nothing is absorbed between the two.", "The transition across r²SCAN's least direct gap, at the zone-boundary point k = (0.5, 0, 0.5), is forbidden or nearly so: its Kane energy 2|p|²/m is under 0.01 eV. No transition at that point up to 3.0 eV higher has a mean Kane energy of 1 eV.", "The polarisations' onsets lie close together: their spread, from where one reaches 1 per μm to where all do, is 0.06 eV.", "Up to 12 eV, the mean ε₂, smoothed by 0.1 eV, has 5 peaks, of which the lowest in energy and the most prominent are 0.14 at 5.4 eV, 0.78 at 6.2 eV, 0.66 at 8.0 eV and 0.85 at 10.6 eV.", "The shift exceeds the gap that it corrects, so the strength of the absorption near the edge is uncertain. Where that absorption is strong, the index is uncertain too, even at long wavelengths. In a magnet one shift for all transitions is crude, and those within an ion's own shell, which colour many such crystals, are missing.", "The remaining notes are on the crystal's structure and ground state.", "Without a U, the gap in r²SCAN of a compound with moments on an open d shell can be several times too narrow."]}, "run_times": {"this_property": ["HSE06 single point with band energies (18 atoms, 3×3×3 k-mesh, bands at 5 k-points, spin-polarised): 40 s on 32 vCPUs (Intel Xeon).", "r²SCAN single point with independent-particle optics, 2 runs (18 atoms, 5×5×5 k-mesh, spin-polarised): 23 s (1 k-point for the optics, 25 empty bands) and 5.5 min (63 empty bands, k·p interpolation between the k-points) on 16 vCPUs (AMD EPYC).", "Together these used 1.9 vCPU-hours."]}}